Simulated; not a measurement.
{"material": "R-3m Sr₃V₂O₈(0001) on Fddd RuAl₂(001)", "family": "junctions of semiconductors and insulators", "design": {"substrate": "RuAl2", "film": "Sr3V2O8", "fit": 1}, "method": "One abrupt interface between two stoichiometric slabs in vacuum, at 0 K, with the film strained to the substrate. Indices are on the axes of each space group's standard setting. Each crystal was relaxed beforehand in r²SCAN+rVV10 in VASP. The learned potential PET-MAD ranked its faces and endings, and with D3 chose the arrangement, and but for magnetic metals and some other magnets set the film's thinning and inner displacements and each slab's far face, which DFT holds as they are. r²SCAN+rVV10 in our DFT code (PAW, 480 eV, dipole correction) relaxed up to 6 Å on each side of the interface, and the same atoms of each slab alone, for up to three pairs of endings. The values are those of the pair with the highest work of separation less the cost of its two cuts, which is the potential's less what the bare slabs gain in DFT. Band edges are those of the unstrained bulk crystals in HSE06, plus any spin–orbit shift from r²SCAN in VASP, lined up by the atoms' potentials in each slab's middle, and followed to the interface along any field there.", "check_against_measurements": {"summary": "The valence offsets were compared with published measurements on 103 pairs, whatever face was measured, and the conduction offsets on 40, many of them derived from measured gaps. They were 0.91 and 0.93 eV off (root mean square). Half of the valence offsets were within 0.38 eV, but 19 missed by over 1 eV, and the worst by 3.9 eV. Sorted afterwards, those with a face that is said to be made neutral by a partly filled plane, or with a warning of a field, did no better than predicting no change, and those with a gap of over 6 eV were about 1.2 eV off. The work and the dipole are unchecked. About a fifth of the library was added after this comparison: most of its magnets, ordered alloys and semimetals, every crystal of over 24 atoms, and those with Pr, Nd or a noble gas.", "properties": {"valence offset": {"bar": "missed, with a mean error in a change of 0.92 eV, against a bar of 0.35 and 1.76 for predicting no change", "least_change_taken_as_resolved": "0.95 eV"}, "conduction offset": {"bar": "missed, with a mean error in a change of 0.70 eV, against a bar of 0.35 and 1.42 for predicting no change", "least_change_taken_as_resolved": "0.95 eV"}}}, "known_limit": "Our DFT code often warns that a k-mesh, which is shifted off Γ, lacks the crystal's symmetry. For 107 bulk crystals with that warning, the HSE06 gaps were within 0.1 eV of VASP's. Its effect on the slabs is untested.", "warnings": ["Nothing tests how far the two crystals would react in time, or whether this interface could be grown. Other faces, endings or oxygen contents can give very different values."], "caution": "Some of these results are doubtful; see the notes after them.", "substrate": {"formula": "RuAl2", "space_group": "Fddd", "lattice_lengths_A": [4.699, 7.963, 8.772], "face": "(001)", "cells_in_the_ending": 1, "outer_planes_before_relaxing": "RuAl₂, RuAl₂ at 2.2 Å", "on_the_relaxed_bare_face": "each element's outermost atom lies at a depth of 0.0 Å for Al and 0.1 Å for Ru", "hse06_gap_eV": 0.59, "r2scan_rvv10_gap_without_spin_orbit_coupling_eV": 0.18, "spin_orbit_coupling_included": true, "bare_ionisation_energy_eV": 4.34, "bare_electron_affinity_eV": 3.74}, "film": {"formula": "Sr3V2O8", "space_group": "R-3m", "lattice_lengths_A": [5.579, 5.579, 20.135], "face": "(0001)", "cells_in_the_ending": 1, "outer_planes_before_relaxing": "Sr, O₃ at 0.6 Å, V at 1.2 Å, SrO at 2.5 Å", "on_the_relaxed_bare_face": "each element's outermost atom lies at a depth of 0.0 Å for Sr, 0.3 Å for O and 1.0 Å for V", "note": "The lattice lengths are the unstrained crystal's, and the bare levels the strained film's.", "hse06_gap_eV": 5.23, "r2scan_rvv10_gap_without_spin_orbit_coupling_eV": 4.06, "spin_orbit_coupling_included": true, "bare_ionisation_energy_eV": 5.18, "bare_electron_affinity_eV": -0.05}, "fit": "3 cells of Sr₃V₂O₈(0001) on 4 of RuAl₂(001), with [1-100] along [110], in 74.8 Å² and 249 atoms; the film is strained by −2.7% and −4.9% in the plane and +2.8% along its normal", "values": {"valence_offset_eV": -4.53, "conduction_offset_eV": 0.11, "work_of_separation_J_per_m2": 0.7, "shortest_distance_across_A": 1.89, "interface_dipole_eV": -3.69, "alignment": "between types I and II, as the two conduction edges are nearly level"}, "standard_errors": {"valence_offset_eV": 0.2, "conduction_offset_eV": 0.2, "interface_dipole_eV": 0.2}, "definitions": {"valence_offset_eV": "The film's valence edge less the substrate's.", "conduction_offset_eV": "The film's conduction edge less the substrate's.", "work_of_separation_J_per_m2": "The energy to part the interface into two relaxed slabs, with the film still strained.", "shortest_distance_across_A": "The shortest distance between an atom of the substrate and one of the film.", "interface_dipole_eV": "How far joining raises the film's levels against the substrate's, from where a common vacuum level puts them.", "standard_errors": "Rough allowances for tied endings, a field in a slab, charge in r²SCAN's bands or a semimetal's gap on the k-mesh. They aren't statistical, and leave out the method's own error."}, "search": ["the learned potential PET-MAD, with D3's dispersion, relaxed 32 placings, and has a work of separation of 0.88 J/m² for this one", "RuAl₂ ends, before relaxing and in one cell of its face, in RuAl₂, RuAl₂ at 2.2 Å", "Sr₃V₂O₈ ends, before relaxing and in one cell of its face, in Sr, O₃ at 0.6 Å, V at 1.2 Å, SrO at 2.5 Å"], "other_endings": [], "bonding": "shortest distance across 1.89 Å (O–Al, the film's atom first); contacts within 1.17 times their covalent radii and 0.7 Å of both atoms' shortest: O–Al 2.7 per nm² at 1.89–1.94 Å, O–Ru 1.3 per nm² at 2.23 Å, Sr–Ru 1.3 per nm² at 2.98 Å, Sr–Al 2.7 per nm² at 3.06–3.09 Å", "structure": {"cell_A": [[9.246, 0.0, 0.0], [4.469, 8.094, 0.0], [0.0, 0.0, 57.6]], "symbols": "Ru Al Al Ru Al Al Ru Al Al Ru Al Al Ru Al Al Ru Al Al Ru Al Al Ru Al Al Ru Al Al Ru Al Al Ru Al Al Ru Al Al Ru Al Al Ru Al Al Ru Al Al Ru Al Al Ru Al Al Ru Al Al Ru Al Al Ru Al Al Ru Al Al Ru Al Al Ru Al Al Ru Al Al Ru Al Al Ru Al Al Ru Al Al Ru Al Al Ru Al Al Ru Al Al Ru Al Al Ru Al Al Ru Al Al Ru Al Al Ru Al Al Ru Al Al Ru Al Al Ru Al Al Ru Al Al Ru Al Al Ru Al Al Ru Al Al Ru Al Al Ru Al Al Sr O O O V O Sr O V O O O Sr Sr O O O V O Sr O V O O O Sr Sr O O O V O Sr O V O O O Sr Sr O O O V O Sr O V O O O Sr Sr O O O V O Sr O V O O O Sr Sr O O O V O Sr O V O O O Sr Sr O O O V O Sr O V O O O Sr Sr O O O V O Sr O V O O O Sr Sr O O O V O Sr O V O O O Sr", "substrate_atoms": 132, "positions_from_the_learned_potential_A": [[1.12, 2.02, 7.12], [3.49, 0.65, 6.93], [3.36, 3.39, 6.92], [13.71, 8.09, 9.27], [2.26, 1.32, 9.19], [4.59, 2.72, 9.19], [6.78, 8.09, 11.43], [2.29, 2.71, 11.4], [4.57, 1.33, 11.4], [3.43, 2.02, 13.59], [5.69, 3.36, 13.59], [1.17, 0.69, 13.59], [1.12, 2.02, 15.78], [3.48, 0.69, 15.78], [3.37, 3.36, 15.78], [0.0, 0.0, 17.97], [2.26, 1.33, 17.97], [4.6, 2.72, 17.97], [2.31, 0.0, 20.17], [2.29, 2.72, 20.17], [4.57, 1.33, 20.17], [3.43, 2.02, 22.36], [5.69, 3.36, 22.36], [1.17, 0.69, 22.36], [10.36, 2.02, 24.53], [3.49, 0.7, 24.54], [3.35, 3.36, 24.53], [9.22, 0.02, 26.69], [2.26, 1.33, 26.75], [4.61, 2.77, 26.68], [2.31, 0.07, 28.86], [2.24, 2.78, 28.97], [4.59, 1.36, 28.77], [3.35, 6.07, 7.12], [5.72, 4.7, 6.93], [5.6, 7.43, 6.92], [11.48, 4.04, 9.27], [4.49, 5.37, 9.19], [6.82, 6.77, 9.19], [4.54, 4.04, 11.43], [4.52, 6.76, 11.4], [6.8, 5.38, 11.4], [5.66, 6.07, 13.59], [7.92, 7.4, 13.59], [3.41, 4.74, 13.59], [3.35, 6.07, 15.78], [5.72, 4.74, 15.78], [5.61, 7.4, 15.78], [2.23, 4.05, 17.97], [4.49, 5.38, 17.97], [6.83, 6.76, 17.97], [4.55, 4.05, 20.17], [4.52, 6.76, 20.17], [6.8, 5.38, 20.17], [5.66, 6.07, 22.36], [7.92, 7.4, 22.36], [3.41, 4.74, 22.36], [12.59, 6.08, 24.51], [5.73, 4.74, 24.53], [5.64, 7.4, 24.6], [11.48, 4.06, 26.67], [4.48, 5.38, 26.69], [6.84, 6.67, 26.91], [4.54, 4.09, 28.82], [4.56, 6.8, 28.79], [6.82, 5.36, 29.69], [5.74, 2.02, 7.12], [8.11, 0.65, 6.93], [7.99, 3.39, 6.92], [9.09, 8.09, 9.27], [6.88, 1.32, 9.19], [9.21, 2.72, 9.19], [11.4, 8.09, 11.43], [6.91, 2.71, 11.4], [9.19, 1.33, 11.4], [8.05, 2.02, 13.59], [10.31, 3.36, 13.59], [5.79, 0.69, 13.59], [5.74, 2.02, 15.78], [8.11, 0.69, 15.78], [8.0, 3.36, 15.78], [4.62, 0.0, 17.97], [6.88, 1.33, 17.97], [9.22, 2.72, 17.97], [6.93, 0.0, 20.17], [6.91, 2.72, 20.17], [9.19, 1.33, 20.17], [8.05, 2.02, 22.36], [10.31, 3.36, 22.36], [5.79, 0.69, 22.36], [5.74, 2.02, 24.51], [8.1, 0.69, 24.55], [8.02, 3.35, 24.58], [4.64, 0.0, 26.67], [6.87, 1.35, 26.76], [9.22, 2.66, 26.84], [6.9, 0.02, 28.95], [6.89, 2.82, 28.95], [9.24, 1.35, 29.46], [7.97, 6.07, 7.12], [10.34, 4.7, 6.93], [10.22, 7.43, 6.92], [6.86, 4.04, 9.27], [9.12, 5.37, 9.19], [11.44, 6.77, 9.19], [9.17, 4.04, 11.43], [9.15, 6.76, 11.4], [11.42, 5.38, 11.4], [10.29, 6.07, 13.59], [12.54, 7.4, 13.59], [8.03, 4.74, 13.59], [7.97, 6.07, 15.78], [10.34, 4.74, 15.78], [10.23, 7.4, 15.78], [6.86, 4.05, 17.97], [9.11, 5.38, 17.97], [11.46, 6.76, 17.97], [9.17, 4.05, 20.17], [9.15, 6.76, 20.17], [11.43, 5.38, 20.17], [10.29, 6.07, 22.36], [12.54, 7.4, 22.36], [8.03, 4.74, 22.36], [7.97, 6.08, 24.53], [10.34, 4.75, 24.54], [10.24, 7.4, 24.55], [6.86, 4.05, 26.67], [9.12, 5.39, 26.72], [11.46, 6.77, 26.78], [9.15, 4.11, 28.81], [9.06, 6.79, 28.99], [11.44, 5.38, 29.0], [10.64, 6.39, 50.68], [10.7, 3.85, 50.36], [8.21, 4.94, 50.12], [8.58, 2.26, 50.25], [7.54, 6.41, 49.62], [5.88, 3.74, 48.36], [9.25, 3.66, 48.18], [7.33, 6.54, 47.91], [6.02, 3.72, 46.65], [7.62, 3.7, 46.1], [9.94, 2.39, 46.0], [9.82, 5.06, 46.01], [7.52, 6.43, 45.47], [9.1, 3.72, 43.96], [9.04, 6.52, 43.38], [6.64, 7.71, 43.37], [6.89, 5.03, 43.38], [6.03, 3.72, 42.74], [9.12, 3.71, 41.51], [7.51, 6.42, 41.27], [6.02, 3.74, 41.03], [9.1, 3.72, 39.8], [5.99, 6.32, 39.15], [8.39, 5.13, 39.17], [8.14, 7.81, 39.16], [6.03, 3.73, 38.58], [7.51, 6.42, 37.07], [7.52, 3.8, 36.46], [9.81, 2.37, 36.55], [9.91, 5.12, 36.34], [9.09, 3.73, 35.84], [7.61, 5.99, 34.37], [10.48, 6.72, 34.36], [9.08, 3.41, 34.15], [7.49, 6.53, 32.75], [9.05, 6.83, 32.22], [6.56, 7.91, 32.56], [6.85, 5.36, 31.58], [9.26, 3.99, 31.76], [6.07, 3.69, 50.68], [6.13, 1.15, 50.36], [3.64, 2.24, 50.12], [8.48, 7.66, 50.25], [2.97, 3.71, 49.62], [1.31, 1.05, 48.36], [4.67, 0.96, 48.18], [2.76, 3.84, 47.91], [1.45, 1.02, 46.65], [3.05, 1.0, 46.1], [9.84, 7.78, 46.0], [5.24, 2.36, 46.01], [2.94, 3.73, 45.47], [4.53, 1.02, 43.96], [4.47, 3.83, 43.38], [11.31, 5.02, 43.37], [2.31, 2.33, 43.38], [1.46, 1.03, 42.74], [4.55, 1.01, 41.51], [2.94, 3.72, 41.27], [1.45, 1.05, 41.03], [4.53, 1.03, 39.8], [10.66, 3.62, 39.15], [3.82, 2.43, 39.17], [3.57, 5.11, 39.16], [1.45, 1.03, 38.58], [2.94, 3.72, 37.07], [2.93, 1.1, 36.4], [9.74, 7.79, 36.54], [5.39, 2.4, 36.46], [4.54, 1.07, 35.86], [3.07, 3.51, 34.7], [6.0, 3.84, 34.37], [4.75, 0.94, 34.17], [2.95, 3.85, 33.04], [4.48, 3.88, 32.33], [11.37, 5.29, 32.6], [2.13, 2.55, 32.32], [4.35, 1.28, 31.8], [1.49, 0.99, 50.68], [6.03, 6.55, 50.36], [12.78, 7.64, 50.12], [3.91, 4.96, 50.25], [7.64, 1.02, 49.62], [10.45, 6.44, 48.36], [4.57, 6.36, 48.18], [7.44, 1.14, 47.91], [10.6, 6.41, 46.65], [12.19, 6.4, 46.1], [5.26, 5.08, 46.0], [5.14, 7.76, 46.01], [7.62, 1.03, 45.47], [4.43, 6.42, 43.96], [9.14, 1.13, 43.38], [6.74, 2.32, 43.37], [11.46, 7.73, 43.38], [10.6, 6.42, 42.74], [4.45, 6.41, 41.51], [7.61, 1.03, 41.27], [10.59, 6.44, 41.03], [4.43, 6.42, 39.8], [6.09, 0.92, 39.15], [12.96, 7.83, 39.17], [8.25, 2.41, 39.16], [10.6, 6.43, 38.58], [7.62, 1.02, 37.07], [12.09, 6.56, 36.34], [5.17, 5.07, 36.62], [5.25, 7.8, 36.36], [4.46, 6.39, 35.84], [7.99, 0.35, 33.68], [1.29, 1.25, 34.37], [4.68, 6.07, 34.18], [7.64, 1.09, 32.17], [9.13, 1.42, 31.3], [6.77, 2.5, 32.33], [11.33, 8.07, 31.14], [4.32, 6.43, 31.86]], "relaxed_positions_A": [[1.12, 2.02, 7.12], [3.49, 0.65, 6.93], [3.36, 3.39, 6.92], [13.71, 8.09, 9.27], [2.26, 1.32, 9.19], [4.59, 2.72, 9.19], [6.78, 8.09, 11.43], [2.29, 2.71, 11.4], [4.57, 1.33, 11.4], [3.43, 2.02, 13.59], [5.69, 3.36, 13.59], [1.17, 0.69, 13.59], [1.12, 2.02, 15.78], [3.48, 0.69, 15.78], [3.37, 3.36, 15.78], [0.0, 0.0, 17.97], [2.26, 1.33, 17.97], [4.6, 2.72, 17.97], [2.31, 0.0, 20.17], [2.29, 2.72, 20.17], [4.57, 1.33, 20.17], [3.43, 2.02, 22.36], [5.69, 3.36, 22.36], [1.17, 0.69, 22.36], [10.36, 2.02, 24.55], [3.49, 0.69, 24.54], [3.36, 3.36, 24.53], [9.22, 0.02, 26.74], [2.27, 1.33, 26.75], [4.61, 2.76, 26.69], [2.32, 0.07, 28.91], [2.22, 2.75, 28.96], [4.6, 1.37, 28.79], [3.35, 6.07, 7.12], [5.72, 4.7, 6.93], [5.6, 7.43, 6.92], [11.48, 4.04, 9.27], [4.49, 5.37, 9.19], [6.82, 6.77, 9.19], [4.54, 4.04, 11.43], [4.52, 6.76, 11.4], [6.8, 5.38, 11.4], [5.66, 6.07, 13.59], [7.92, 7.4, 13.59], [3.41, 4.74, 13.59], [3.35, 6.07, 15.78], [5.72, 4.74, 15.78], [5.61, 7.4, 15.78], [2.23, 4.05, 17.97], [4.49, 5.38, 17.97], [6.83, 6.76, 17.97], [4.55, 4.05, 20.17], [4.52, 6.76, 20.17], [6.8, 5.38, 20.17], [5.66, 6.07, 22.36], [7.92, 7.4, 22.36], [3.41, 4.74, 22.36], [12.59, 6.09, 24.53], [5.73, 4.74, 24.54], [5.63, 7.4, 24.61], [11.48, 4.06, 26.71], [4.47, 5.38, 26.7], [6.84, 6.67, 26.91], [4.54, 4.08, 28.86], [4.59, 6.77, 28.83], [6.85, 5.4, 29.72], [5.74, 2.02, 7.12], [8.11, 0.65, 6.93], [7.99, 3.39, 6.92], [9.09, 8.09, 9.27], [6.88, 1.32, 9.19], [9.21, 2.72, 9.19], [11.4, 8.09, 11.43], [6.91, 2.71, 11.4], [9.19, 1.33, 11.4], [8.05, 2.02, 13.59], [10.31, 3.36, 13.59], [5.79, 0.69, 13.59], [5.74, 2.02, 15.78], [8.11, 0.69, 15.78], [8.0, 3.36, 15.78], [4.62, 0.0, 17.97], [6.88, 1.33, 17.97], [9.22, 2.72, 17.97], [6.93, 0.0, 20.17], [6.91, 2.72, 20.17], [9.19, 1.33, 20.17], [8.05, 2.02, 22.36], [10.31, 3.36, 22.36], [5.79, 0.69, 22.36], [5.75, 2.02, 24.53], [8.1, 0.69, 24.56], [8.02, 3.35, 24.59], [4.63, -0.0, 26.71], [6.86, 1.35, 26.79], [9.22, 2.65, 26.86], [6.89, 0.01, 29.02], [6.89, 2.84, 28.97], [9.25, 1.37, 29.47], [7.97, 6.07, 7.12], [10.34, 4.7, 6.93], [10.22, 7.43, 6.92], [6.86, 4.04, 9.27], [9.12, 5.37, 9.19], [11.44, 6.77, 9.19], [9.17, 4.04, 11.43], [9.15, 6.76, 11.4], [11.42, 5.38, 11.4], [10.29, 6.07, 13.59], [12.54, 7.4, 13.59], [8.03, 4.74, 13.59], [7.97, 6.07, 15.78], [10.34, 4.74, 15.78], [10.23, 7.4, 15.78], [6.86, 4.05, 17.97], [9.11, 5.38, 17.97], [11.46, 6.76, 17.97], [9.17, 4.05, 20.17], [9.15, 6.76, 20.17], [11.43, 5.38, 20.17], [10.29, 6.07, 22.36], [12.54, 7.4, 22.36], [8.03, 4.74, 22.36], [7.97, 6.08, 24.55], [10.34, 4.74, 24.54], [10.24, 7.4, 24.55], [6.85, 4.06, 26.71], [9.13, 5.37, 26.71], [11.46, 6.77, 26.78], [9.16, 4.12, 28.84], [9.02, 6.76, 28.97], [11.46, 5.37, 28.99], [10.64, 6.38, 50.69], [10.7, 3.84, 50.37], [8.21, 4.93, 50.13], [8.58, 2.26, 50.26], [7.54, 6.4, 49.63], [5.89, 3.73, 48.37], [9.25, 3.65, 48.2], [7.34, 6.53, 47.93], [6.03, 3.71, 46.67], [7.62, 3.69, 46.11], [9.94, 2.38, 46.01], [9.82, 5.05, 46.03], [7.52, 6.42, 45.49], [9.11, 3.71, 43.97], [9.04, 6.52, 43.4], [6.64, 7.7, 43.39], [6.89, 5.02, 43.4], [6.03, 3.72, 42.75], [9.12, 3.7, 41.53], [7.51, 6.41, 41.28], [6.02, 3.73, 41.04], [9.11, 3.72, 39.81], [5.99, 6.31, 39.16], [8.39, 5.12, 39.18], [8.15, 7.8, 39.17], [6.03, 3.72, 38.59], [7.51, 6.41, 37.08], [7.53, 3.81, 36.52], [9.8, 2.36, 36.61], [9.95, 5.1, 36.41], [9.09, 3.73, 35.89], [7.6, 5.97, 34.47], [10.49, 6.71, 34.4], [9.08, 3.41, 34.22], [7.49, 6.51, 32.83], [9.05, 6.82, 32.32], [6.57, 7.9, 32.63], [6.85, 5.35, 31.66], [9.26, 3.99, 31.81], [6.07, 3.68, 50.69], [6.13, 1.14, 50.37], [3.64, 2.23, 50.13], [8.48, 7.65, 50.26], [2.97, 3.71, 49.63], [1.31, 1.04, 48.37], [4.68, 0.95, 48.2], [2.76, 3.83, 47.93], [1.45, 1.01, 46.67], [3.05, 0.99, 46.11], [9.84, 7.77, 46.01], [5.25, 2.35, 46.03], [2.95, 3.72, 45.49], [4.54, 1.01, 43.97], [4.47, 3.82, 43.4], [11.31, 5.01, 43.39], [2.32, 2.33, 43.4], [1.46, 1.02, 42.75], [4.55, 1.0, 41.53], [2.94, 3.72, 41.28], [1.45, 1.04, 41.04], [4.53, 1.02, 39.81], [10.66, 3.61, 39.16], [3.82, 2.42, 39.18], [3.57, 5.1, 39.17], [1.46, 1.02, 38.59], [2.94, 3.71, 37.08], [2.94, 1.11, 36.48], [9.73, 7.77, 36.59], [5.42, 2.38, 36.52], [4.53, 1.06, 35.92], [3.12, 3.47, 34.75], [6.0, 3.83, 34.4], [4.73, 0.93, 34.24], [2.96, 3.83, 33.08], [4.47, 3.87, 32.35], [11.38, 5.27, 32.67], [2.13, 2.54, 32.39], [4.37, 1.24, 31.84], [1.5, 0.98, 50.69], [6.03, 6.54, 50.37], [12.78, 7.63, 50.13], [3.91, 4.95, 50.26], [7.64, 1.01, 49.63], [10.46, 6.43, 48.37], [4.57, 6.35, 48.2], [7.44, 1.13, 47.93], [10.6, 6.4, 46.67], [12.2, 6.39, 46.11], [5.27, 5.08, 46.01], [5.14, 7.75, 46.03], [7.62, 1.02, 45.49], [4.43, 6.41, 43.97], [9.14, 1.12, 43.4], [6.74, 2.31, 43.39], [11.46, 7.72, 43.4], [10.6, 6.41, 42.75], [4.45, 6.4, 41.53], [7.62, 1.02, 41.28], [10.59, 6.43, 41.04], [4.43, 6.41, 39.81], [6.09, 0.92, 39.16], [12.96, 7.82, 39.18], [8.25, 2.4, 39.17], [10.6, 6.42, 38.59], [7.62, 1.01, 37.08], [12.1, 6.57, 36.41], [5.16, 5.05, 36.67], [5.28, 7.77, 36.41], [4.47, 6.38, 35.88], [8.0, 0.37, 33.8], [1.29, 1.24, 34.4], [4.67, 6.06, 34.23], [7.65, 1.08, 32.26], [9.11, 1.39, 31.35], [6.76, 2.49, 32.4], [11.33, 8.05, 31.24], [4.31, 6.44, 31.89]], "largest_force_eV_per_A": 0.061}, "notes_on_the_results": {"warnings": ["Alone, the slab of RuAl₂ has states deep in its gap, as a face that isn't fully reconstructed does. Its bare levels, the dipole and the work may therefore be far from a real surface's, and so may the line-up where the crystals hardly bond.", "In r²SCAN's narrower gaps the two crystals' bands overlap, so charge that passes between them may make the offsets too small."]}, "run_times": ["structure search with the learned potential PET-MAD and D3 (249 atoms): 571 s on 16 vCPUs (Intel Xeon).", "r²SCAN+rVV10 potentials and edges of a bulk crystal in our DFT code, 2 runs (6 to 13 atoms): 6 to 11 s each on 16 vCPUs (AMD EPYC).", "HSE06 band edges of a bulk crystal in our DFT code, 2 runs (6 to 13 atoms): 12 to 22 s each on 16 vCPUs (AMD EPYC, Intel Xeon).", "r²SCAN+rVV10 relaxation of a slab in our DFT code (249 atoms): 5,009 s on 16 vCPUs (Intel Xeon).", "r²SCAN+rVV10 single point of a slab in our DFT code (249 atoms): 444 s on 60 vCPUs (AMD EPYC).", "r²SCAN+rVV10 relaxation of a slab in our DFT code, 2 runs (117 to 132 atoms): 82 to 113 s each on 16 vCPUs (Intel Xeon).", "r²SCAN+rVV10 single point of a slab in our DFT code, 2 runs (117 to 132 atoms): 157 to 171 s each on 16 vCPUs (Intel Xeon)."]}